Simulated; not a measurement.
{"title": "Ordered monolayers of R–PO(OH)₂ (R = octadecyl) on bare β-Ga₂O₃(010)", "method": "Plane-wave PAW DFT in VASP 6.6.1, at 0 K with no vibrations. rev-vdW-DF2 relaxed the structures, and r²SCAN+rVV10, optB88-vdW and BEEF-vdW are single points on those. The three vdW-DFs use VASP's recommended PAW datasets at 500 eV, and r²SCAN+rVV10 harder ones at 600 eV. The single points have real-space projectors, a dipole correction and on a metal a finer mesh of k-points than the relaxations. Smearing is Gaussian, of 0.15 eV on a metal and otherwise 0.03, and energies are extrapolated to none. At each density, rigid molecules with extended chains were packed from random starts, the learned potential PET-MAD-S with D3 relaxed and varied the best of those, and DFT relaxed the lowest few. The free molecule is the lowest of up to four conformers, with its chain extended. A second search on the potential began from the lowest arrangements of the heads and their protons that it had found with ethyl tails.", "known_errors": "This kind of calculation missed our marks against measured monolayers, each of which was compared at its measured density, or else at the one with the lowest energy per molecule. For 33 layers the change of work function was off by 0.5 to 0.6 eV (69 to 87%, by the functional), mostly too negative, which is about as poor as guessing one value. Only 8 of those were measured from a clean face, and there rev-vdW-DF2 was off by 0.4 eV (56%). The tilts of 22 were off by 23° (109%), mostly too large. The thicknesses of 13 were off by 18%, and the densities of 18 by 19%, both mostly too small. The energies are unchecked. A second, harder search of 55 random layers found a packing over 0.1 eV lower for 3 of them, by up to 0.3 eV (16%). It moved their changes of work function, which depend strongly on the packing, by about 0.14 eV (12%) on average, and by up to 1.6 eV. Finer k-points moved 16 layers' energies by at most 0.02 eV (0.3% on average). The layer is a perfect crystal with at most three molecules in its cell, on a flat face. So small a cell can space the heads unevenly, which overstates a layer's crowding. A real layer has disordered chains, domains and pinholes, and may rebuild the face, as thiolates do on Cu, Ag and Au by binding adatoms. The search started from the stated form of the head, with acidic protons free to move, so another form may be lower. No barrier to forming the layer, or to its falling apart, was calculated. The energies leave out the entropy that a gas loses on binding, and any solvent, so they don't by themselves say which density forms. ", "face": {"name": "bare β-Ga₂O₃(010)", "made": "The slab was cut from the bulk crystal, with 6 planes, of which the lowest 2 are held. Its back is bare and relaxed. It keeps the lattice constants of r²SCAN+rVV10, and was relaxed again in each layer's own cell.", "known_error": "The values are for the face as it was prepared, unless a doubt says otherwise. "}, "molecule": {"formula": "C₁₈H₃₉O₃P", "smiles": "OP(=O)(O)CCCCCCCCCCCCCCCCCC", "R": "octadecyl"}, "equation": "R–PO(OH)₂ → RPO₃H* + H*", "notation": "* marks what is on the face, and a negative energy is downhill from the clean face and the gas. The H* is on one of the face's anions. A tilt is from the face's normal, and the thickness runs from the clean face's highest atom to each molecule's highest, both other than H, and is averaged over the cell's molecules. The change of work function is that of the vacuum level over the face, against that under the slab. It leaves out band bending.", "layers": [{"molecules_per_nm²": 4.37, "area_per_molecule_Å²": 22.9, "molecules_in_the_cell": 3, "k_points": "2×3", "energy_of_the_equation_per_molecule_eV": {"rev-vdW-DF2": -4.64, "r²SCAN+rVV10": -5.0, "optB88-vdW": -5.41}, "energy_per_area_in_rev-vdW-DF2_eV_per_nm²": -20.2, "tilt_of_each_tail_degrees": [37, 37, 36], "thickness_Å": 21.1, "gauche_bonds_within_the_cell's_tails": 0, "each_molecule's_bonds_to_the_face_Å": ["O–Ga 2.07, O–Ga 2.18", "O–Ga 1.94", "O–Ga 1.86, O–Ga 1.86"], "packings_relaxed_with_the_potential": 476, "DFT's_other_packings_above_it_eV_per_molecule": [0.01, 0.07, 0.24], "notes_on_the_results": {"doubts": ["Protons moved as it relaxed. In each cell the molecules have given 4 to the face, where by the equation they give 3. The values are of the relaxed structure."]}}, {"molecules_per_nm²": 2.91, "area_per_molecule_Å²": 34.4, "molecules_in_the_cell": 2, "k_points": "2×3", "energy_of_the_equation_per_molecule_eV": {"rev-vdW-DF2": -5.13, "r²SCAN+rVV10": -5.61, "optB88-vdW": -5.89}, "energy_per_area_in_rev-vdW-DF2_eV_per_nm²": -14.9, "tilt_of_each_tail_degrees": [58, 58], "thickness_Å": 14.4, "gauche_bonds_within_the_cell's_tails": 0, "each_molecule's_bonds_to_the_face_Å": ["O–Ga 1.91, O–Ga 2.01, O–Ga 2.17", "O–Ga 1.91, O–Ga 2.02"], "packings_relaxed_with_the_potential": 476, "DFT's_other_packings_above_it_eV_per_molecule": [0.07, 0.4], "notes_on_the_results": {"doubts": ["Protons moved as it relaxed. In each cell the molecules have given 4 to the face, where by the equation they give 2. The values are of the relaxed structure.", "One of the face's O has moved by 3.8 Å under the layer, and the values include that change of the face."]}}, {"molecules_per_nm²": 1.46, "area_per_molecule_Å²": 68.7, "molecules_in_the_cell": 1, "k_points": "2×3", "energy_of_the_equation_per_molecule_eV": {"rev-vdW-DF2": -5.49, "r²SCAN+rVV10": -5.97, "optB88-vdW": -6.24}, "energy_per_area_in_rev-vdW-DF2_eV_per_nm²": -8.0, "tilt_of_each_tail_degrees": [75], "thickness_Å": 7.5, "gauche_bonds_within_the_cell's_tails": 0, "each_molecule's_bonds_to_the_face_Å": ["O–Ga 1.83, O–Ga 1.86"], "packings_relaxed_with_the_potential": 239, "DFT's_other_packings_above_it_eV_per_molecule": [0.14, 0.14], "notes_on_the_results": {"doubts": ["Protons moved as it relaxed. In each cell the molecules have given 2 to the face, where by the equation they give 1. The values are of the relaxed structure."]}}], "between_the_densities": {"molecules_per_nm²_with_the_lowest_energy_per_molecule": {"rev-vdW-DF2": 1.46, "r²SCAN+rVV10": 1.46, "optB88-vdW": 1.46, "BEEF-vdW": 1.46}, "one_density_is_within_0.05_eV_of_the_lowest_in_every_method": true, "energy_of_each_added_molecule_eV": {"from 1.46 to 2.91 per nm²": {"rev-vdW-DF2": -4.8, "optB88-vdW": -5.5, "BEEF-vdW": -3.8}, "from 2.91 to 4.37 per nm²": {"rev-vdW-DF2": -3.7, "r²SCAN+rVV10": -3.8, "optB88-vdW": -4.5, "BEEF-vdW": -3.0}}, "note": "An added molecule's energy is a small difference between two layers, which magnifies their errors several times."}, "structure_of_one_layer": {"molecules_per_nm²": 4.37, "cell_Å": [[2.884, 11.854, 0.0], [-5.797, 0.0, 0.0], [0.0, 0.0, 54.0]], "atoms_Å": ["Ga -2.88 7.38 1.37 held", "Ga -0.05 4.48 1.37 held", "Ga 1.46 10.06 1.40 held", "Ga -4.38 1.80 1.40 held", "O -1.26 7.88 1.00 held", "O -1.66 3.98 1.00 held", "O 1.37 8.22 1.04 held", "O -4.30 3.64 1.04 held", "O -4.34 0.07 1.01 held", "O 1.42 11.79 1.01 held", "Ga -1.46 0.98 2.49 held", "Ga -1.47 10.88 2.49 held", "Ga -2.79 4.06 2.47 held", "Ga -0.13 7.80 2.47 held", "O 0.07 2.01 2.72 held", "O -2.99 9.85 2.72 held", "O -2.98 2.07 2.68 held", "O 0.05 9.79 2.68 held", "O 0.10 5.85 2.57 held", "O -3.03 6.01 2.57 held", "Ga -2.93 6.95 4.19", "Ga -0.00 4.90 4.20", "Ga 1.53 9.96 4.25", "Ga -4.47 1.91 4.28", "O -1.30 7.79 4.10", "O -1.64 4.06 4.13", "O 1.29 7.97 4.14", "O -4.23 3.88 4.16", "O -4.32 -0.01 4.14", "O -1.49 0.04 4.14", "Ga -1.44 1.05 5.69", "Ga -1.48 10.82 5.69", "Ga -2.79 4.04 5.71", "Ga -0.13 7.81 5.65", "O 0.15 1.98 5.81", "O -3.08 9.89 5.75", "O -3.02 2.08 5.74", "O 0.09 9.79 5.68", "O 0.04 5.89 5.75", "O -3.01 5.95 5.72", "Ga -2.98 7.00 7.24", "Ga 0.01 4.88 7.30", "Ga 1.45 9.96 7.26", "Ga -4.37 1.90 7.35", "O -1.40 7.88 7.16", "O -1.61 4.05 7.30", "O 1.24 7.97 7.23", "O -4.23 3.88 7.33", "O -1.39 11.82 7.26", "O -1.52 0.03 7.24", "Ga -1.51 1.02 8.81", "Ga -1.42 10.82 8.82", "Ga -2.76 4.00 8.91", "Ga -0.31 7.93 8.71", "O 0.19 1.69 8.83", "O -3.00 9.90 8.68", "O -2.97 2.12 8.79", "O 0.08 9.75 8.69", "O 0.10 6.08 8.80", "O -3.00 5.96 8.81", "O 0.31 2.31 11.29", "P 0.28 3.80 11.03", "O -0.96 4.24 10.12", "O 1.64 4.32 10.39", "C 0.15 4.76 12.56", "C -0.96 4.32 13.52", "C -1.07 5.29 14.70", "C -2.22 5.01 15.66", "C -2.31 6.05 16.78", "C -3.49 5.84 17.73", "C -3.57 6.91 18.82", "C -4.76 6.72 19.77", "C -4.85 7.79 20.86", "C -6.02 7.59 21.81", "C -6.12 8.66 22.90", "C -7.29 8.45 23.86", "C -7.39 9.53 24.94", "C -8.56 9.31 25.91", "C -8.66 10.39 26.98", "C -9.82 10.16 27.96", "C -9.92 11.24 29.04", "C -11.08 11.00 30.01", "H 2.50 5.58 11.17", "H 1.13 4.70 13.06", "H 0.01 5.82 12.27", "H -1.93 4.29 12.98", "H -0.76 3.30 13.87", "H -0.11 5.29 15.26", "H -1.17 6.32 14.30", "H -3.18 5.01 15.09", "H -2.13 4.00 16.09", "H -1.36 6.03 17.37", "H -2.36 7.06 16.34", "H -4.43 5.84 17.15", "H -3.43 4.84 18.20", "H -3.64 7.91 18.36", "H -2.63 6.91 19.41", "H -4.69 5.72 20.25", "H -5.70 6.71 19.19", "H -4.92 8.79 20.39", "H -3.90 7.80 21.44", "H -6.97 7.57 21.23", "H -5.94 6.59 22.29", "H -5.17 8.68 23.48", "H -6.20 9.66 22.43", "H -7.20 7.45 24.34", "H -8.24 8.42 23.28", "H -7.49 10.52 24.46", "H -6.44 9.56 25.51", "H -9.51 9.27 25.33", "H -8.46 8.32 26.39", "H -7.71 10.43 27.55", "H -8.77 11.38 26.50", "H -9.71 9.17 28.44", "H -10.77 10.12 27.39", "H -8.97 11.28 29.60", "H -10.03 12.23 28.56", "H -12.04 10.96 29.47", "H -10.96 10.04 30.53", "H -11.15 11.80 30.76", "O -1.34 7.94 10.36", "P -2.61 7.75 11.21", "O -2.79 6.26 11.71", "O -3.89 8.27 10.52", "C -2.41 8.63 12.76", "C -3.53 8.29 13.76", "C -3.72 9.37 14.82", "C -4.92 9.10 15.74", "C -5.11 10.17 16.81", "C -6.29 9.90 17.74", "C -6.45 10.96 18.83", "C -7.62 10.71 19.78", "C -7.75 11.77 20.87", "C -8.92 11.54 21.82", "C -9.03 12.61 22.91", "C -10.20 12.39 23.86", "C -10.31 13.47 24.95", "C -11.47 13.25 25.91", "C -11.57 14.33 26.99", "C -12.72 14.11 27.97", "C -12.82 15.18 29.06", "C -13.97 14.95 30.02", "H -3.35 9.37 9.46", "H -1.41 8.43 13.18", "H -2.42 9.71 12.50", "H -4.49 8.16 13.22", "H -3.32 7.32 14.24", "H -2.80 9.47 15.43", "H -3.86 10.35 14.32", "H -5.84 9.03 15.12", "H -4.80 8.11 16.22", "H -4.19 10.26 17.41", "H -5.25 11.16 16.32", "H -7.23 9.84 17.15", "H -6.16 8.91 18.22", "H -6.57 11.96 18.36", "H -5.51 11.03 19.42", "H -7.50 9.71 20.25", "H -8.56 10.66 19.20", "H -7.85 12.77 20.40", "H -6.81 11.82 21.45", "H -9.86 11.50 21.24", "H -8.82 10.54 22.29", "H -8.09 12.64 23.49", "H -9.12 13.61 22.43", "H -10.11 11.39 24.34", "H -11.15 12.36 23.29", "H -10.40 14.46 24.47", "H -9.36 13.49 25.52", "H -12.42 13.23 25.34", "H -11.39 12.26 26.38", "H -10.61 14.35 27.56", "H -11.66 15.32 26.52", "H -12.63 13.12 28.44", "H -13.68 14.08 27.40", "H -11.86 15.21 29.62", "H -12.92 16.18 28.58", "H -14.94 14.92 29.49", "H -13.86 13.99 30.55", "H -14.03 15.75 30.78", "O 1.33 11.86 10.37", "P 0.15 11.48 11.28", "O 0.48 10.07 11.92", "O -1.21 11.48 10.55", "C 0.02 12.62 12.65", "C -1.09 12.28 13.65", "C -1.18 13.34 14.75", "C -2.30 13.05 15.75", "C -2.41 14.10 16.85", "C -3.55 13.84 17.83", "C -3.67 14.90 18.93", "C -4.83 14.66 19.89", "C -4.95 15.73 20.97", "C -6.12 15.51 21.93", "C -6.23 16.58 23.01", "C -7.40 16.37 23.97", "C -7.50 17.44 25.05", "C -8.66 17.23 26.01", "C -8.75 18.30 27.10", "C -9.91 18.08 28.07", "C -10.00 19.15 29.17", "C -11.15 18.91 30.14", "H -4.85 9.39 11.33", "H 1.01 12.68 13.12", "H -0.19 13.60 12.17", "H -2.05 12.24 13.11", "H -0.91 11.29 14.09", "H -0.21 13.39 15.29", "H -1.34 14.33 14.29", "H -3.27 12.99 15.20", "H -2.15 12.05 16.20", "H -1.45 14.15 17.41", "H -2.54 15.10 16.40", "H -4.51 13.79 17.27", "H -3.42 12.84 18.30", "H -3.77 15.90 18.46", "H -2.72 14.93 19.50", "H -4.72 13.66 20.36", "H -5.78 14.62 19.31", "H -5.04 16.73 20.50", "H -4.00 15.76 21.56", "H -7.06 15.48 21.35", "H -6.03 14.51 22.40", "H -5.28 16.62 23.59", "H -6.32 17.58 22.53", "H -7.31 15.37 24.44", "H -8.34 16.34 23.39", "H -7.59 18.44 24.57", "H -6.55 17.48 25.62", "H -9.61 17.20 25.44", "H -8.57 16.24 26.49", "H -7.80 18.34 27.66", "H -8.86 19.30 26.62", "H -9.81 17.08 28.54", "H -10.86 18.06 27.51", "H -9.04 19.18 29.73", "H -10.10 20.14 28.70", "H -12.12 18.88 29.61", "H -11.04 17.94 30.66", "H -11.22 19.70 30.90", "H -0.41 5.53 9.51", "H 1.86 6.05 9.14", "H 0.44 1.86 9.83"]}, "run_times": ["rev-vdW-DF2 relaxation of a molecule in VASP, with the learned potential PET-MAD-S choosing the steps, 3 runs (61 atoms): 573 to 789 s each on 32 vCPUs (AMD EPYC).", "single points of a molecule in VASP, in rev-vdW-DF2, optB88-vdW, BEEF-vdW (61 atoms): 480 s on 32 vCPUs (AMD EPYC).", "single points of a molecule in VASP, in r²SCAN+rVV10 (61 atoms): 666 s on 32 vCPUs (Intel Xeon).", "search over packings with the learned potential PET-MAD-S and D3, 21 runs (86 to 243 atoms): 675 to 5,765 s each on 32 vCPUs (AMD EPYC, Intel Xeon).", "rev-vdW-DF2 relaxation in VASP, with the learned potential PET-MAD-S choosing the steps, 14 runs (60 to 243 atoms): 532 to 4,461 s each on 32 vCPUs (AMD EPYC, Intel Xeon).", "single points in VASP, in rev-vdW-DF2, optB88-vdW, BEEF-vdW, 4 runs (60 to 243 atoms): 1,034 to 6,836 s each on 32 vCPUs (AMD EPYC).", "single points in VASP, in r²SCAN+rVV10, 4 runs (60 to 243 atoms): 5,631 to 11,953 s each on 32 vCPUs (AMD EPYC, Intel Xeon).", "single points in VASP, in rev-vdW-DF2, with spin, 3 runs (121 to 243 atoms): 1,113 to 2,152 s each on 32 vCPUs (AMD EPYC).", "search over packings with the learned potential PET-MAD-S and D3, 10 runs (73 to 121 atoms): 334 to 985 s each on 16 vCPUs (AMD EPYC, Intel Xeon)."]}